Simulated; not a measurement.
{"material": "Fm-3m NiSi₂(110) on I-42d CuGaS₂(110)", "family": "metals on semiconductors and insulators", "design": {"substrate": "CuGaS2", "film": "NiSi2", "fit": 1}, "method": "One abrupt interface between two stoichiometric slabs in vacuum, at 0 K, with the film strained to the substrate. Indices are on the axes of each space group's standard setting. Each crystal was relaxed beforehand in r²SCAN+rVV10 in VASP. The learned potential PET-MAD ranked its faces and endings, and with D3 chose the arrangement, and but for magnetic metals and some other magnets set the film's thinning and inner displacements and each slab's far face, which DFT holds as they are. r²SCAN+rVV10 in our DFT code (PAW, 480 eV, dipole correction) relaxed up to 6 Å on each side of the interface, and the same atoms of each slab alone, for up to three pairs of endings. The values are those of the pair with the highest work of separation less the cost of its two cuts, which is the potential's less what the bare slabs gain in DFT. Band edges are those of the unstrained bulk crystals in HSE06, plus any spin–orbit shift from r²SCAN in VASP, lined up by the atoms' potentials in each slab's middle, and followed to the interface along any field there.", "check_against_measurements": {"summary": "The barriers were compared with published measurements on 249 pairs, whatever face was measured and with a pair's two barriers related by its measured gap, and were 0.45 eV off for electrons and 0.53 for holes (root mean square), with the largest misses on wide gaps. Their differences between two substrates under one metal beat predicting none, though for electrons only narrowly without the gaps of over 5 eV, but those between two metals on one substrate didn't: they were 0.44 eV off against 0.38, though 70% of those measured at 0.2 eV or more had the right sign. The works were compared with those of 62 pairs, mostly from liquid drops on ceramics or glass and then raised by 28% (the median by which the solid metals' calculated surface energies exceed their liquids' measured surface tensions), and were 0.76 J/m² too high on average, most of all on nitrides, SiC and diamond, and their differences were worse than predicting none (1.04 against 0.54 J/m²). The dipole is unchecked. Where two metals' barriers were calculated to differ by 0.65 eV or more, the measured difference was typically a third of that, so a ranking of metals is the calculation's, and may not hold in real contacts. The 25 electron barriers that were calculated at 0.6 eV or less, with 1.5 eV or more for holes, were 0.5 eV too low on average. About a fifth of the library was added after this comparison: most of its magnets, ordered alloys and semimetals, every crystal of over 24 atoms, and those with Pr, Nd or a noble gas. Eleven electron barriers with those metals, seven of them Cr's, were then 0.77 eV off, or 0.43 without Cr on BN, which was 2.2 eV too low. Three more were stopped unfinished.", "properties": {"electron barrier": {"bar": "missed, with an error in a change of substrate of 0.63 eV, against a bar of 0.40 and 1.31 for predicting no change", "least_change_taken_as_resolved": "0.65 eV"}, "hole barrier": {"bar": "missed, with an error in a change of substrate of 0.80 eV, against a bar of 0.40 and 1.71 for predicting no change", "least_change_taken_as_resolved": "0.8 eV"}}, "failed": {"a barrier's change between two metals on one substrate": "an error of 0.44 eV, against a bar of 0.40 and 0.38 for predicting no change", "work of separation": "an error in a change of 1.04 J/m², against a bar of 0.45 and 0.54 for predicting no change"}}, "known_limit": "Against measurements of liquid metals on crystals with a gap, this method's works of separation did worse than predicting no change. They are those of ideal, clean faces, and can be many times the measured ones, above all on diamond, SiC and nitrides. Our DFT code often warns that a k-mesh, which is shifted off Γ, lacks the crystal's symmetry. For 107 bulk crystals with that warning, the HSE06 gaps were within 0.1 eV of VASP's. Its effect on the slabs is untested.", "warnings": ["Nothing tests how far the two crystals would react in time, or whether this interface could be grown. Other faces, endings or oxygen contents can give very different values."], "substrate": {"formula": "CuGaS2", "space_group": "I-42d", "lattice_lengths_A": [5.306, 5.306, 10.462], "face": "(110)", "cells_in_the_ending": 1, "outer_planes_before_relaxing": "CuGaS₂, CuGaS₂ at 1.9 Å", "on_the_relaxed_bare_face": "each element's outermost atom lies at a depth of 0.0 Å for S, 0.8 Å for Cu and 0.8 Å for Ga", "hse06_gap_eV": 2.18, "r2scan_rvv10_gap_without_spin_orbit_coupling_eV": 1.28, "spin_orbit_coupling_included": true, "bare_ionisation_energy_eV": 6.04, "bare_electron_affinity_eV": 3.85}, "film": {"formula": "NiSi2", "space_group": "Fm-3m", "lattice_lengths_A": [5.375, 5.375, 5.375], "face": "(110)", "cells_in_the_ending": 1, "outer_planes_before_relaxing": "NiSi₂, NiSi₂ at 1.9 Å", "on_the_relaxed_bare_face": "each element's outermost atom lies at a depth of 0.0 Å for Si and 0.1 Å for Ni", "note": "The lattice lengths are the unstrained crystal's, and the bare levels the strained film's.", "bare_work_function_eV": 4.66}, "fit": "2 cells of NiSi₂(110) on 1 of CuGaS₂(110), with [1-12] along [1-11], in 39.2 Å² and 90 atoms; the film is strained by −1.3% and −2.7% in the plane and +1.9% along its normal", "values": {"electron_barrier_eV": 1.03, "hole_barrier_eV": 1.16, "work_of_separation_J_per_m2": 1.03, "shortest_distance_across_A": 2.34, "interface_dipole_eV": -0.22}, "standard_errors": {}, "definitions": {"electron_barrier_eV": "The substrate's conduction edge less the Fermi level.", "hole_barrier_eV": "The Fermi level less the substrate's valence edge.", "work_of_separation_J_per_m2": "The energy to part the interface into two relaxed slabs, with the film still strained.", "shortest_distance_across_A": "The shortest distance between an atom of the substrate and one of the film.", "interface_dipole_eV": "How far joining raises the film's levels against the substrate's, from where a common vacuum level puts them."}, "search": ["the learned potential PET-MAD, with D3's dispersion, relaxed 32 placings, and has a work of separation of 1.10 J/m² for this one", "CuGaS₂ ends, before relaxing and in one cell of its face, in CuGaS₂, CuGaS₂ at 1.9 Å", "NiSi₂ ends, before relaxing and in one cell of its face, in NiSi₂, NiSi₂ at 1.9 Å"], "other_endings": [], "bonding": "shortest distance across 2.34 Å (Si–Cu, the film's atom first); contacts within 1.17 times their covalent radii and 0.7 Å of both atoms' shortest: Si–Cu 5.1 per nm² at 2.34–2.39 Å, Ni–S 5.1 per nm² at 2.37–2.41 Å, Si–Ga 5.1 per nm² at 2.57 Å", "structure": {"cell_A": [[6.437, 0.0, 0.0], [-2.065, 6.097, 0.0], [0.0, 0.0, 48.0]], "symbols": "S Cu Ga S S Cu Ga S S Cu Ga S S Cu Ga S S Cu Ga S S Cu Ga S S Cu Ga S S Cu Ga S S Cu Ga S S Cu Ga S S Cu Ga S S Cu Ga S Ni Si Si Ni Si Si Ni Si Si Ni Si Si Ni Si Si Ni Si Si Ni Si Si Ni Si Si Ni Si Si Ni Si Si Ni Si Si Ni Si Si Ni Si Si Ni Si Si", "substrate_atoms": 48, "positions_from_the_learned_potential_A": [[-1.05, 5.41, 6.99], [5.07, 3.24, 7.52], [2.93, 0.37, 7.51], [3.25, 2.34, 6.66], [0.09, 2.28, 8.89], [2.35, 2.87, 8.68], [4.31, 6.09, 8.86], [2.2, 5.25, 8.86], [3.26, 2.29, 10.73], [1.14, 6.09, 10.72], [-1.01, 3.06, 10.74], [-1.02, 5.35, 10.75], [2.22, 5.34, 12.61], [0.0, 0.0, 12.61], [2.19, 3.05, 12.61], [0.03, 2.29, 12.62], [-1.0, 5.33, 14.49], [5.4, 3.05, 14.49], [3.22, 0.0, 14.49], [3.25, 2.29, 14.49], [0.03, 2.29, 16.36], [2.19, 3.05, 16.37], [0.0, 0.0, 16.37], [2.22, 5.33, 16.37], [3.25, 2.29, 18.24], [3.22, 0.0, 18.24], [5.4, 3.05, 18.24], [-1.0, 5.34, 18.24], [2.22, 5.34, 20.12], [0.0, 0.0, 20.12], [2.19, 3.05, 20.12], [0.03, 2.29, 20.12], [-1.0, 5.33, 21.99], [5.4, 3.05, 21.99], [3.22, 0.0, 21.99], [3.25, 2.29, 22.0], [0.03, 2.28, 23.85], [2.19, 3.03, 23.86], [-2.06, 6.09, 23.88], [2.22, 5.32, 23.86], [3.24, 2.26, 25.73], [1.15, 6.09, 25.7], [5.39, 3.03, 25.71], [-1.0, 5.32, 25.79], [2.2, 5.35, 27.54], [-1.98, 5.92, 27.8], [2.3, 3.05, 27.66], [0.07, 2.23, 27.52], [1.54, 5.77, 41.23], [1.57, 3.44, 41.33], [3.56, 2.01, 41.34], [2.56, 2.72, 39.26], [4.73, 3.47, 39.41], [2.58, 5.01, 39.41], [1.53, 5.77, 37.43], [1.5, 3.48, 37.43], [3.62, 1.96, 37.43], [2.56, 2.72, 35.52], [4.73, 3.47, 35.52], [2.58, 5.01, 35.52], [1.53, 5.77, 33.59], [1.51, 3.47, 33.62], [3.62, 1.96, 33.61], [2.58, 2.71, 31.74], [4.73, 3.49, 31.61], [2.57, 5.04, 31.66], [1.49, 5.81, 29.73], [1.43, 3.54, 30.0], [3.51, 2.04, 29.67], [-0.65, 2.72, 41.23], [5.82, 0.39, 41.33], [-0.69, 5.06, 41.34], [-1.69, 5.77, 39.26], [2.54, 0.43, 39.41], [0.4, 1.96, 39.41], [-0.66, 2.72, 37.43], [5.75, 0.43, 37.43], [-0.63, 5.01, 37.43], [-1.69, 5.77, 35.52], [2.55, 0.42, 35.52], [0.39, 1.97, 35.52], [-0.66, 2.72, 33.59], [5.76, 0.43, 33.62], [-0.63, 5.01, 33.61], [-1.69, 5.76, 31.75], [2.53, 0.42, 31.61], [0.37, 1.97, 31.66], [-0.7, 2.76, 29.71], [5.74, 0.45, 29.89], [-0.74, 5.1, 29.63]], "relaxed_positions_A": [[-1.05, 5.41, 6.99], [5.07, 3.24, 7.52], [2.93, 0.37, 7.51], [3.25, 2.34, 6.66], [0.09, 2.28, 8.89], [2.35, 2.87, 8.68], [4.31, 6.09, 8.86], [2.2, 5.25, 8.86], [3.26, 2.29, 10.73], [1.14, 6.09, 10.72], [-1.01, 3.06, 10.74], [-1.02, 5.35, 10.75], [2.22, 5.34, 12.61], [0.0, 0.0, 12.61], [2.19, 3.05, 12.61], [0.03, 2.29, 12.62], [-1.0, 5.33, 14.49], [5.4, 3.05, 14.49], [3.22, 0.0, 14.49], [3.25, 2.29, 14.49], [0.03, 2.29, 16.36], [2.19, 3.05, 16.37], [0.0, 0.0, 16.37], [2.22, 5.33, 16.37], [3.25, 2.29, 18.24], [3.22, 0.0, 18.24], [5.4, 3.05, 18.24], [-1.0, 5.34, 18.24], [2.22, 5.34, 20.12], [0.0, 0.0, 20.12], [2.19, 3.05, 20.12], [0.03, 2.29, 20.12], [-1.0, 5.33, 21.99], [5.4, 3.05, 21.99], [3.22, 0.0, 21.99], [3.25, 2.29, 22.0], [0.04, 2.28, 23.84], [2.19, 3.04, 23.87], [-2.06, 6.09, 23.89], [2.22, 5.32, 23.85], [3.26, 2.25, 25.71], [1.16, 6.07, 25.71], [5.4, 3.01, 25.71], [-0.99, 5.31, 25.78], [2.21, 5.33, 27.54], [-1.98, 5.93, 27.79], [2.32, 3.04, 27.65], [0.08, 2.23, 27.52], [1.52, 5.79, 41.28], [1.55, 3.46, 41.39], [3.54, 2.03, 41.39], [2.54, 2.74, 39.31], [4.71, 3.5, 39.46], [2.57, 5.03, 39.46], [1.51, 5.79, 37.48], [1.48, 3.5, 37.48], [3.61, 1.98, 37.48], [2.54, 2.74, 35.57], [4.71, 3.49, 35.58], [2.56, 5.04, 35.57], [1.51, 5.79, 33.63], [1.5, 3.48, 33.65], [3.59, 1.99, 33.64], [2.56, 2.73, 31.76], [4.72, 3.5, 31.63], [2.55, 5.06, 31.68], [1.47, 5.81, 29.75], [1.41, 3.55, 30.0], [3.53, 2.03, 29.69], [-0.67, 2.74, 41.28], [5.8, 0.41, 41.39], [-0.71, 5.08, 41.39], [-1.71, 5.79, 39.31], [2.52, 0.45, 39.46], [0.38, 1.98, 39.46], [-0.68, 2.74, 37.48], [5.74, 0.45, 37.48], [-0.65, 5.03, 37.48], [-1.71, 5.79, 35.57], [2.53, 0.44, 35.58], [0.37, 1.99, 35.57], [-0.68, 2.74, 33.63], [5.75, 0.44, 33.66], [-0.66, 5.03, 33.65], [-1.71, 5.78, 31.78], [2.51, 0.43, 31.64], [0.34, 1.99, 31.68], [-0.71, 2.77, 29.73], [5.71, 0.46, 29.9], [-0.76, 5.11, 29.67]], "largest_force_eV_per_A": 0.014}, "run_times": ["structure search with the learned potential PET-MAD and D3 (90 atoms): 158 s on 16 vCPUs (AMD EPYC).", "r²SCAN+rVV10 potentials and edges of a bulk crystal in our DFT code (8 atoms): 7 s on 16 vCPUs (AMD EPYC).", "HSE06 band edges of a bulk crystal in our DFT code (8 atoms): 11 s on 16 vCPUs (AMD EPYC).", "r²SCAN+rVV10 relaxation of a slab in our DFT code, 3 runs (42 to 90 atoms): 46 to 263 s each on 16 vCPUs (AMD EPYC, Intel Xeon).", "r²SCAN+rVV10 single point of a slab in our DFT code, 3 runs (42 to 90 atoms): 52 to 248 s each on 16 vCPUs (AMD EPYC, Intel Xeon)."]}